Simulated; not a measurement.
{"series": "Diffusion of P along interfaces of Rh (fcc)", "what_changes": "the liner or cap", "about": "These values are gathered from the members' own records, and the series may have further members that aren't given here. A pair of members is compared in the methods that have both. The methods disagree on it if two put it in opposite orders, each by more than any stated margin, and it's otherwise too close to tell if one is within that margin. Signs are counted likewise. A percentage is null where the mean size is within the margin. Agreement between methods doesn't show that they're right.", "quantities": [{"quantity": "activation energy in the easiest direction, in eV", "methods_and_checks": [{"for": ["coherent interface of Rh(111) with Ru(0001)", "coincidence interface of Rh(111) with Al-terminated α-Al2O3(0001)", "coincidence interface of Rh(111) with N-terminated TiN(111)", "coincidence interface of Rh(111) with N-terminated WC-type TaN(0001)", "coincidence interface of Rh(111) with N-terminated wurtzite AlN(000-1)", "coincidence interface of Rh(111) with O-terminated α-quartz SiO2(0001)", "coincidence interface of Rh(111) with Si-terminated 3C-SiC(111)", "coincidence interface of Rh(111) with Ta-terminated WC-type TaN(0001)", "coincidence interface of Rh(111) with Ti(0001)", "coincidence interface of Rh(111) with Ti-terminated TiN(111)", "coincidence interface of Rh(111) with TiN(001)", "coincidence interface of Rh(111) with bcc Ta(110)", "coincidence interface of Rh(111) with β-Si3N4(0001)"], "about": "r²SCAN forms and saddles in the DFT code, from a learned potential's search, with the other methods as single points on those structures, scaled to their own lattices. They're at 0 K, with one defect in a small periodic cell. Each activation energy counts from the lowest state in its own cell, so an interface that binds the mover can have a higher one than the crystal and still carry more. H, B, C, N and O were made to travel only as interstitials. Guests weren't tried inside the liner or cap. This sort missed its lab check, of activation energies along wires' interfaces. Differences between liners or caps were off by 0.39 eV, or 128% of their measured size. Real liners and caps are often amorphous, and ours are crystals."}, {"for": ["coincidence interface of Rh(111) with hcp Co(0001)"], "about": "Each activation energy counts from the lowest state in its own cell, so an interface that binds the mover can have a higher one than the crystal and still carry more. H, B, C, N and O were made to travel only as interstitials. Guests weren't tried inside the liner or cap. This sort missed its lab check, of activation energies along wires' interfaces. Differences between liners or caps were off by 0.39 eV, or 128% of their measured size. Real liners and caps are often amorphous, and ours are crystals."}, {"for": ["coincidence interface of Rh(111) with two sheets of graphene"], "about": "r²SCAN+rVV10 forms and saddles in the DFT code, from a learned potential's search, with the other methods as single points on those structures, scaled to their own lattices. They're at 0 K, with one defect in a small periodic cell. Each activation energy counts from the lowest state in its own cell, so an interface that binds the mover can have a higher one than the crystal and still carry more. H, B, C, N and O were made to travel only as interstitials. Guests weren't tried inside the liner or cap. This sort missed its lab check, of activation energies along wires' interfaces. Differences between liners or caps were off by 0.39 eV, or 128% of their measured size. Real liners and caps are often amorphous, and ours are crystals."}], "members": [{"member": "coherent interface of Rh(111) with Ru(0001)", "r²SCAN": 1.93, "PBEsol": 2.34, "RPBE": 1.78}, {"member": "coincidence interface of Rh(111) with Al-terminated α-Al2O3(0001)", "r²SCAN": 1.47, "PBEsol": 1.66, "RPBE": 1.27}, {"member": "coincidence interface of Rh(111) with N-terminated TiN(111)", "r²SCAN": 1.25, "PBEsol": 1.27, "RPBE": 1.19}, {"member": "coincidence interface of Rh(111) with N-terminated WC-type TaN(0001)", "r²SCAN": 1.32, "PBEsol": 1.69, "RPBE": 1.04}, {"member": "coincidence interface of Rh(111) with N-terminated wurtzite AlN(000-1)", "r²SCAN": 1.95, "PBEsol": 1.83, "RPBE": 1.79}, {"member": "coincidence interface of Rh(111) with O-terminated α-quartz SiO2(0001)", "note": "For P as an interstitial, or on a site beside an interstitial Rh atom, at the interface: the host can rebuild around it into a structure that is 0.25 eV lower in r²SCAN, at the relaxations' settings. That was set aside, so its forms here are only metastable, and a route through rebuilt ones might have a lower top. For P as an interstitial, or on a site beside an interstitial Rh atom, at the interface: its highest hop along [-101] moves 6 atoms at once, by 8.3 Å in all, in a cell only 9.7 Å wide, so its barrier may depend on that width.", "r²SCAN": 1.94, "PBEsol": 2.25, "RPBE": 2.53}, {"member": "coincidence interface of Rh(111) with Si-terminated 3C-SiC(111)", "r²SCAN": 1.9, "PBEsol": 1.84, "RPBE": 1.76}, {"member": "coincidence interface of Rh(111) with Ta-terminated WC-type TaN(0001)", "note": "For P in place of Rh, with one Rh vacancy, at the interface: the host can rebuild around it into a structure that is 0.48 eV lower in r²SCAN, at the relaxations' settings. That was set aside, so its forms here are only metastable, and a route through rebuilt ones might have a lower top.", "r²SCAN": 1.9, "PBEsol": 2.27, "RPBE": 1.72}, {"member": "coincidence interface of Rh(111) with Ti(0001)", "note": "For P in place of Rh, with one Rh vacancy, at the interface: in this narrow cell it can travel through its periodic image, by a closed row of displaced atoms or by leaving a part of itself behind, which is no lone defect's route. Such forms, and the hops whose proposed paths do so, were set aside. For P in place of Rh, with one Rh vacancy, at the interface: the host can rebuild around it into a structure that is 2.11 eV lower in r²SCAN, at the relaxations' settings. That was set aside, so its forms here are only metastable, and a route through rebuilt ones might have a lower top. For P as an interstitial, or on a site beside an interstitial Rh atom, at the interface: the host can rebuild around it into a structure that is 3.04 eV lower in r²SCAN, at the relaxations' settings. That was set aside, so its forms here are only metastable, and a route through rebuilt ones might have a lower top. For P as an interstitial, or on a site beside an interstitial Rh atom, at the interface: it probably lies lower just beyond the searched zone, so it may not stay at the interface.", "r²SCAN": 1.3, "PBEsol": 1.05, "RPBE": 1.16}, {"member": "coincidence interface of Rh(111) with Ti-terminated TiN(111)", "note": "For P in place of Rh, with one Rh vacancy, at the interface: in this narrow cell it can travel through its periodic image, by a closed row of displaced atoms or by leaving a part of itself behind, which is no lone defect's route. Such forms, and the hops whose proposed paths do so, were set aside. For P in place of Rh, with one Rh vacancy, at the interface: the host can rebuild around it into a structure that is 0.28 eV lower in r²SCAN, at the relaxations' settings. That was set aside, so its forms here are only metastable, and a route through rebuilt ones might have a lower top.", "r²SCAN": 2.66, "PBEsol": 3.03, "RPBE": 2.47}, {"member": "coincidence interface of Rh(111) with TiN(001)", "r²SCAN": 1.62, "PBEsol": 1.98, "RPBE": 1.52}, {"member": "coincidence interface of Rh(111) with bcc Ta(110)", "note": "For P in place of Rh, with one Rh vacancy, at the interface: in this narrow cell it can travel through its periodic image, by a closed row of displaced atoms or by leaving a part of itself behind, which is no lone defect's route. Such forms, and the hops whose proposed paths do so, were set aside. For P in place of Rh, with one Rh vacancy, at the interface: the host can rebuild around it into a structure that is 1.56 eV lower in r²SCAN, at the relaxations' settings. That was set aside, so its forms here are only metastable, and a route through rebuilt ones might have a lower top.", "r²SCAN": 2.22, "PBEsol": 2.45, "RPBE": 2.07}, {"member": "coincidence interface of Rh(111) with hcp Co(0001)"}, {"member": "coincidence interface of Rh(111) with two sheets of graphene", "note": "For P on a site, at the interface: in RPBE+D4, the program warns that its dispersion energy in the cell without the defect may not compare with other structures'. For P on a site, at the interface: in RPBE+D4, the program warns that its dispersion energy at its lowest form may not compare with other structures'. For P in place of Rh, with one Rh vacancy, at the interface: in RPBE+D4, the program warns that its dispersion energy in the cell without the defect may not compare with other structures'. For P in place of Rh, with one Rh vacancy, at the interface: in RPBE+D4, the program warns that its dispersion energy at its lowest form may not compare with other structures'. For P as an interstitial, or on a site beside an interstitial Rh atom, at the interface: in RPBE+D4, the program warns that its dispersion energy in the cell without the defect may not compare with other structures'. For P as an interstitial, or on a site beside an interstitial Rh atom, at the interface: in RPBE+D4, the program warns that its dispersion energy at its lowest form may not compare with other structures'. For P as an interstitial, or on a site beside an interstitial Rh atom, at the interface: in RPBE+D4, the point that the search took for its top along [-101] lies under its lowest form or another point of that route, so no barrier is given, nor any value that this route might decide. For P as an interstitial, or on a site beside an interstitial Rh atom, at the interface: in RPBE+D4, the program warns that its dispersion energy at its highest point along [-101] may not compare with other structures'.", "r²SCAN+rVV10": 0.95, "rev-vdW-DF2": 0.98}, {"member": "coincidence interface of Rh(111) with β-Si3N4(0001)", "r²SCAN": 2.06, "PBEsol": 2.13, "RPBE": 1.8}]}, {"quantity": "segregation energy of the lowest state, in eV (negative where it's bound)", "methods_and_checks": [{"for": ["coherent interface of Rh(111) with Ru(0001)", "coincidence interface of Rh(111) with Al-terminated α-Al2O3(0001)", "coincidence interface of Rh(111) with N-terminated TiN(111)", "coincidence interface of Rh(111) with N-terminated WC-type TaN(0001)", "coincidence interface of Rh(111) with N-terminated wurtzite AlN(000-1)", "coincidence interface of Rh(111) with O-terminated α-quartz SiO2(0001)", "coincidence interface of Rh(111) with Si-terminated 3C-SiC(111)", "coincidence interface of Rh(111) with Ta-terminated WC-type TaN(0001)", "coincidence interface of Rh(111) with Ti(0001)", "coincidence interface of Rh(111) with Ti-terminated TiN(111)", "coincidence interface of Rh(111) with TiN(001)", "coincidence interface of Rh(111) with bcc Ta(110)", "coincidence interface of Rh(111) with β-Si3N4(0001)"], "about": "r²SCAN forms and saddles in the DFT code, from a learned potential's search, with the other methods as single points on those structures, scaled to their own lattices. They're at 0 K, with one defect in a small periodic cell. Each activation energy counts from the lowest state in its own cell, so an interface that binds the mover can have a higher one than the crystal and still carry more. H, B, C, N and O were made to travel only as interstitials. Guests weren't tried inside the liner or cap. This sort missed its lab check, of activation energies along wires' interfaces. Differences between liners or caps were off by 0.39 eV, or 128% of their measured size. Real liners and caps are often amorphous, and ours are crystals."}, {"for": ["coincidence interface of Rh(111) with hcp Co(0001)"], "about": "Each activation energy counts from the lowest state in its own cell, so an interface that binds the mover can have a higher one than the crystal and still carry more. H, B, C, N and O were made to travel only as interstitials. Guests weren't tried inside the liner or cap. This sort missed its lab check, of activation energies along wires' interfaces. Differences between liners or caps were off by 0.39 eV, or 128% of their measured size. Real liners and caps are often amorphous, and ours are crystals."}, {"for": ["coincidence interface of Rh(111) with two sheets of graphene"], "about": "r²SCAN+rVV10 forms and saddles in the DFT code, from a learned potential's search, with the other methods as single points on those structures, scaled to their own lattices. They're at 0 K, with one defect in a small periodic cell. Each activation energy counts from the lowest state in its own cell, so an interface that binds the mover can have a higher one than the crystal and still carry more. H, B, C, N and O were made to travel only as interstitials. Guests weren't tried inside the liner or cap. This sort missed its lab check, of activation energies along wires' interfaces. Differences between liners or caps were off by 0.39 eV, or 128% of their measured size. Real liners and caps are often amorphous, and ours are crystals."}], "members": [{"member": "coherent interface of Rh(111) with Ru(0001)", "r²SCAN": -0.03, "PBEsol": -0.01, "RPBE": -0.04}, {"member": "coincidence interface of Rh(111) with Al-terminated α-Al2O3(0001)", "r²SCAN": -0.85, "PBEsol": -0.87, "RPBE": -0.9}, {"member": "coincidence interface of Rh(111) with N-terminated TiN(111)", "r²SCAN": -1.02, "PBEsol": -0.56, "RPBE": -1.11}, {"member": "coincidence interface of Rh(111) with N-terminated WC-type TaN(0001)", "r²SCAN": -0.93, "PBEsol": -0.59, "RPBE": -1.13}, {"member": "coincidence interface of Rh(111) with N-terminated wurtzite AlN(000-1)", "r²SCAN": -1.67, "PBEsol": -1.37, "RPBE": -1.64}, {"member": "coincidence interface of Rh(111) with O-terminated α-quartz SiO2(0001)", "note": "For P as an interstitial, or on a site beside an interstitial Rh atom, at the interface: the host can rebuild around it into a structure that is 0.25 eV lower in r²SCAN, at the relaxations' settings. That was set aside, so its forms here are only metastable, and a route through rebuilt ones might have a lower top. For P as an interstitial, or on a site beside an interstitial Rh atom, at the interface: its highest hop along [-101] moves 6 atoms at once, by 8.3 Å in all, in a cell only 9.7 Å wide, so its barrier may depend on that width.", "r²SCAN": -2.11, "PBEsol": -1.93, "RPBE": -2.51}, {"member": "coincidence interface of Rh(111) with Si-terminated 3C-SiC(111)", "r²SCAN": -0.68, "PBEsol": -0.4, "RPBE": -0.63}, {"member": "coincidence interface of Rh(111) with Ta-terminated WC-type TaN(0001)", "note": "For P in place of Rh, with one Rh vacancy, at the interface: the host can rebuild around it into a structure that is 0.48 eV lower in r²SCAN, at the relaxations' settings. That was set aside, so its forms here are only metastable, and a route through rebuilt ones might have a lower top.", "r²SCAN": -0.72, "PBEsol": -0.65, "RPBE": -0.69}, {"member": "coincidence interface of Rh(111) with Ti(0001)", "note": "For P in place of Rh, with one Rh vacancy, at the interface: in this narrow cell it can travel through its periodic image, by a closed row of displaced atoms or by leaving a part of itself behind, which is no lone defect's route. Such forms, and the hops whose proposed paths do so, were set aside. For P in place of Rh, with one Rh vacancy, at the interface: the host can rebuild around it into a structure that is 2.11 eV lower in r²SCAN, at the relaxations' settings. That was set aside, so its forms here are only metastable, and a route through rebuilt ones might have a lower top. For P as an interstitial, or on a site beside an interstitial Rh atom, at the interface: the host can rebuild around it into a structure that is 3.04 eV lower in r²SCAN, at the relaxations' settings. That was set aside, so its forms here are only metastable, and a route through rebuilt ones might have a lower top. For P as an interstitial, or on a site beside an interstitial Rh atom, at the interface: it probably lies lower just beyond the searched zone, so it may not stay at the interface.", "r²SCAN": -0.96, "PBEsol": -0.93, "RPBE": -0.94}, {"member": "coincidence interface of Rh(111) with Ti-terminated TiN(111)", "note": "For P in place of Rh, with one Rh vacancy, at the interface: in this narrow cell it can travel through its periodic image, by a closed row of displaced atoms or by leaving a part of itself behind, which is no lone defect's route. Such forms, and the hops whose proposed paths do so, were set aside. For P in place of Rh, with one Rh vacancy, at the interface: the host can rebuild around it into a structure that is 0.28 eV lower in r²SCAN, at the relaxations' settings. That was set aside, so its forms here are only metastable, and a route through rebuilt ones might have a lower top.", "r²SCAN": -0.63, "PBEsol": -0.64, "RPBE": -0.62}, {"member": "coincidence interface of Rh(111) with TiN(001)", "r²SCAN": -0.99, "PBEsol": -1.16, "RPBE": -1.03}, {"member": "coincidence interface of Rh(111) with bcc Ta(110)", "note": "For P in place of Rh, with one Rh vacancy, at the interface: in this narrow cell it can travel through its periodic image, by a closed row of displaced atoms or by leaving a part of itself behind, which is no lone defect's route. Such forms, and the hops whose proposed paths do so, were set aside. For P in place of Rh, with one Rh vacancy, at the interface: the host can rebuild around it into a structure that is 1.56 eV lower in r²SCAN, at the relaxations' settings. That was set aside, so its forms here are only metastable, and a route through rebuilt ones might have a lower top.", "r²SCAN": -0.87, "PBEsol": -0.85, "RPBE": -0.86}, {"member": "coincidence interface of Rh(111) with hcp Co(0001)"}, {"member": "coincidence interface of Rh(111) with two sheets of graphene", "note": "For P on a site, at the interface: in RPBE+D4, the program warns that its dispersion energy in the cell without the defect may not compare with other structures'. For P on a site, at the interface: in RPBE+D4, the program warns that its dispersion energy at its lowest form may not compare with other structures'. For P in place of Rh, with one Rh vacancy, at the interface: in RPBE+D4, the program warns that its dispersion energy in the cell without the defect may not compare with other structures'. For P in place of Rh, with one Rh vacancy, at the interface: in RPBE+D4, the program warns that its dispersion energy at its lowest form may not compare with other structures'. For P as an interstitial, or on a site beside an interstitial Rh atom, at the interface: in RPBE+D4, the program warns that its dispersion energy in the cell without the defect may not compare with other structures'. For P as an interstitial, or on a site beside an interstitial Rh atom, at the interface: in RPBE+D4, the program warns that its dispersion energy at its lowest form may not compare with other structures'. For P as an interstitial, or on a site beside an interstitial Rh atom, at the interface: in RPBE+D4, the point that the search took for its top along [-101] lies under its lowest form or another point of that route, so no barrier is given, nor any value that this route might decide. For P as an interstitial, or on a site beside an interstitial Rh atom, at the interface: in RPBE+D4, the program warns that its dispersion energy at its highest point along [-101] may not compare with other structures'.", "r²SCAN+rVV10": -1.28, "rev-vdW-DF2": -1.22, "RPBE+D4": -1.16}, {"member": "coincidence interface of Rh(111) with β-Si3N4(0001)", "r²SCAN": -1.88, "PBEsol": -1.8, "RPBE": -1.75}]}, {"quantity": "activation energy in the easiest direction less the perfect crystal's, in eV", "methods_and_checks": [{"for": ["coherent interface of Rh(111) with Ru(0001)", "coincidence interface of Rh(111) with Al-terminated α-Al2O3(0001)", "coincidence interface of Rh(111) with N-terminated TiN(111)", "coincidence interface of Rh(111) with N-terminated WC-type TaN(0001)", "coincidence interface of Rh(111) with N-terminated wurtzite AlN(000-1)", "coincidence interface of Rh(111) with O-terminated α-quartz SiO2(0001)", "coincidence interface of Rh(111) with Si-terminated 3C-SiC(111)", "coincidence interface of Rh(111) with Ta-terminated WC-type TaN(0001)", "coincidence interface of Rh(111) with Ti(0001)", "coincidence interface of Rh(111) with Ti-terminated TiN(111)", "coincidence interface of Rh(111) with TiN(001)", "coincidence interface of Rh(111) with bcc Ta(110)", "coincidence interface of Rh(111) with β-Si3N4(0001)"], "about": "r²SCAN forms and saddles in the DFT code, from a learned potential's search, with the other methods as single points on those structures, scaled to their own lattices. They're at 0 K, with one defect in a small periodic cell. Each activation energy counts from the lowest state in its own cell, so an interface that binds the mover can have a higher one than the crystal and still carry more. H, B, C, N and O were made to travel only as interstitials. Guests weren't tried inside the liner or cap. This sort missed its lab check, of activation energies along wires' interfaces. Differences between liners or caps were off by 0.39 eV, or 128% of their measured size. Real liners and caps are often amorphous, and ours are crystals."}, {"for": ["coincidence interface of Rh(111) with hcp Co(0001)"], "about": "Each activation energy counts from the lowest state in its own cell, so an interface that binds the mover can have a higher one than the crystal and still carry more. H, B, C, N and O were made to travel only as interstitials. Guests weren't tried inside the liner or cap. This sort missed its lab check, of activation energies along wires' interfaces. Differences between liners or caps were off by 0.39 eV, or 128% of their measured size. Real liners and caps are often amorphous, and ours are crystals."}, {"for": ["coincidence interface of Rh(111) with two sheets of graphene"], "about": "r²SCAN+rVV10 forms and saddles in the DFT code, from a learned potential's search, with the other methods as single points on those structures, scaled to their own lattices. They're at 0 K, with one defect in a small periodic cell. Each activation energy counts from the lowest state in its own cell, so an interface that binds the mover can have a higher one than the crystal and still carry more. H, B, C, N and O were made to travel only as interstitials. Guests weren't tried inside the liner or cap. This sort missed its lab check, of activation energies along wires' interfaces. Differences between liners or caps were off by 0.39 eV, or 128% of their measured size. Real liners and caps are often amorphous, and ours are crystals."}], "members": [{"member": "coherent interface of Rh(111) with Ru(0001)", "r²SCAN": -0.14, "PBEsol": -0.18, "RPBE": -0.12}, {"member": "coincidence interface of Rh(111) with Al-terminated α-Al2O3(0001)", "r²SCAN": -0.6, "PBEsol": -0.86, "RPBE": -0.63}, {"member": "coincidence interface of Rh(111) with N-terminated TiN(111)", "r²SCAN": -0.82, "PBEsol": -1.24, "RPBE": -0.71}, {"member": "coincidence interface of Rh(111) with N-terminated WC-type TaN(0001)", "r²SCAN": -0.75, "PBEsol": -0.82, "RPBE": -0.85}, {"member": "coincidence interface of Rh(111) with N-terminated wurtzite AlN(000-1)", "r²SCAN": -0.12, "PBEsol": -0.68, "RPBE": -0.11}, {"member": "coincidence interface of Rh(111) with O-terminated α-quartz SiO2(0001)", "note": "For P as an interstitial, or on a site beside an interstitial Rh atom, at the interface: the host can rebuild around it into a structure that is 0.25 eV lower in r²SCAN, at the relaxations' settings. That was set aside, so its forms here are only metastable, and a route through rebuilt ones might have a lower top. For P as an interstitial, or on a site beside an interstitial Rh atom, at the interface: its highest hop along [-101] moves 6 atoms at once, by 8.3 Å in all, in a cell only 9.7 Å wide, so its barrier may depend on that width.", "r²SCAN": -0.13, "PBEsol": -0.28, "RPBE": 0.62}, {"member": "coincidence interface of Rh(111) with Si-terminated 3C-SiC(111)", "r²SCAN": -0.17, "PBEsol": -0.67, "RPBE": -0.14}, {"member": "coincidence interface of Rh(111) with Ta-terminated WC-type TaN(0001)", "note": "For P in place of Rh, with one Rh vacancy, at the interface: the host can rebuild around it into a structure that is 0.48 eV lower in r²SCAN, at the relaxations' settings. That was set aside, so its forms here are only metastable, and a route through rebuilt ones might have a lower top.", "r²SCAN": -0.17, "PBEsol": -0.25, "RPBE": -0.18}, {"member": "coincidence interface of Rh(111) with Ti(0001)", "note": "For P in place of Rh, with one Rh vacancy, at the interface: in this narrow cell it can travel through its periodic image, by a closed row of displaced atoms or by leaving a part of itself behind, which is no lone defect's route. Such forms, and the hops whose proposed paths do so, were set aside. For P in place of Rh, with one Rh vacancy, at the interface: the host can rebuild around it into a structure that is 2.11 eV lower in r²SCAN, at the relaxations' settings. That was set aside, so its forms here are only metastable, and a route through rebuilt ones might have a lower top. For P as an interstitial, or on a site beside an interstitial Rh atom, at the interface: the host can rebuild around it into a structure that is 3.04 eV lower in r²SCAN, at the relaxations' settings. That was set aside, so its forms here are only metastable, and a route through rebuilt ones might have a lower top. For P as an interstitial, or on a site beside an interstitial Rh atom, at the interface: it probably lies lower just beyond the searched zone, so it may not stay at the interface.", "r²SCAN": -0.77, "PBEsol": -1.46, "RPBE": -0.74}, {"member": "coincidence interface of Rh(111) with Ti-terminated TiN(111)", "note": "For P in place of Rh, with one Rh vacancy, at the interface: in this narrow cell it can travel through its periodic image, by a closed row of displaced atoms or by leaving a part of itself behind, which is no lone defect's route. Such forms, and the hops whose proposed paths do so, were set aside. For P in place of Rh, with one Rh vacancy, at the interface: the host can rebuild around it into a structure that is 0.28 eV lower in r²SCAN, at the relaxations' settings. That was set aside, so its forms here are only metastable, and a route through rebuilt ones might have a lower top.", "r²SCAN": 0.58, "PBEsol": 0.52, "RPBE": 0.57}, {"member": "coincidence interface of Rh(111) with TiN(001)", "r²SCAN": -0.46, "PBEsol": -0.53, "RPBE": -0.38}, {"member": "coincidence interface of Rh(111) with bcc Ta(110)", "note": "For P in place of Rh, with one Rh vacancy, at the interface: in this narrow cell it can travel through its periodic image, by a closed row of displaced atoms or by leaving a part of itself behind, which is no lone defect's route. Such forms, and the hops whose proposed paths do so, were set aside. For P in place of Rh, with one Rh vacancy, at the interface: the host can rebuild around it into a structure that is 1.56 eV lower in r²SCAN, at the relaxations' settings. That was set aside, so its forms here are only metastable, and a route through rebuilt ones might have a lower top.", "r²SCAN": 0.15, "PBEsol": -0.06, "RPBE": 0.18}, {"member": "coincidence interface of Rh(111) with hcp Co(0001)"}, {"member": "coincidence interface of Rh(111) with two sheets of graphene", "note": "For P on a site, at the interface: in RPBE+D4, the program warns that its dispersion energy in the cell without the defect may not compare with other structures'. For P on a site, at the interface: in RPBE+D4, the program warns that its dispersion energy at its lowest form may not compare with other structures'. For P in place of Rh, with one Rh vacancy, at the interface: in RPBE+D4, the program warns that its dispersion energy in the cell without the defect may not compare with other structures'. For P in place of Rh, with one Rh vacancy, at the interface: in RPBE+D4, the program warns that its dispersion energy at its lowest form may not compare with other structures'. For P as an interstitial, or on a site beside an interstitial Rh atom, at the interface: in RPBE+D4, the program warns that its dispersion energy in the cell without the defect may not compare with other structures'. For P as an interstitial, or on a site beside an interstitial Rh atom, at the interface: in RPBE+D4, the program warns that its dispersion energy at its lowest form may not compare with other structures'. For P as an interstitial, or on a site beside an interstitial Rh atom, at the interface: in RPBE+D4, the point that the search took for its top along [-101] lies under its lowest form or another point of that route, so no barrier is given, nor any value that this route might decide. For P as an interstitial, or on a site beside an interstitial Rh atom, at the interface: in RPBE+D4, the program warns that its dispersion energy at its highest point along [-101] may not compare with other structures'.", "r²SCAN+rVV10": -1.37, "rev-vdW-DF2": -1.3}, {"member": "coincidence interface of Rh(111) with β-Si3N4(0001)", "r²SCAN": -0.01, "PBEsol": -0.39, "RPBE": -0.1}]}, {"quantity": "activation energy of that mover's dilute flux in the easiest direction less the perfect crystal's, in eV (with the segregation energy counted)", "methods_and_checks": [{"for": ["coherent interface of Rh(111) with Ru(0001)", "coincidence interface of Rh(111) with Al-terminated α-Al2O3(0001)", "coincidence interface of Rh(111) with N-terminated TiN(111)", "coincidence interface of Rh(111) with N-terminated WC-type TaN(0001)", "coincidence interface of Rh(111) with N-terminated wurtzite AlN(000-1)", "coincidence interface of Rh(111) with O-terminated α-quartz SiO2(0001)", "coincidence interface of Rh(111) with Si-terminated 3C-SiC(111)", "coincidence interface of Rh(111) with Ta-terminated WC-type TaN(0001)", "coincidence interface of Rh(111) with Ti(0001)", "coincidence interface of Rh(111) with Ti-terminated TiN(111)", "coincidence interface of Rh(111) with TiN(001)", "coincidence interface of Rh(111) with bcc Ta(110)", "coincidence interface of Rh(111) with β-Si3N4(0001)"], "about": "r²SCAN forms and saddles in the DFT code, from a learned potential's search, with the other methods as single points on those structures, scaled to their own lattices. They're at 0 K, with one defect in a small periodic cell. Each activation energy counts from the lowest state in its own cell, so an interface that binds the mover can have a higher one than the crystal and still carry more. H, B, C, N and O were made to travel only as interstitials. Guests weren't tried inside the liner or cap. This sort missed its lab check, of activation energies along wires' interfaces. Differences between liners or caps were off by 0.39 eV, or 128% of their measured size. Real liners and caps are often amorphous, and ours are crystals."}, {"for": ["coincidence interface of Rh(111) with hcp Co(0001)"], "about": "Each activation energy counts from the lowest state in its own cell, so an interface that binds the mover can have a higher one than the crystal and still carry more. H, B, C, N and O were made to travel only as interstitials. Guests weren't tried inside the liner or cap. This sort missed its lab check, of activation energies along wires' interfaces. Differences between liners or caps were off by 0.39 eV, or 128% of their measured size. Real liners and caps are often amorphous, and ours are crystals."}, {"for": ["coincidence interface of Rh(111) with two sheets of graphene"], "about": "r²SCAN+rVV10 forms and saddles in the DFT code, from a learned potential's search, with the other methods as single points on those structures, scaled to their own lattices. They're at 0 K, with one defect in a small periodic cell. Each activation energy counts from the lowest state in its own cell, so an interface that binds the mover can have a higher one than the crystal and still carry more. H, B, C, N and O were made to travel only as interstitials. Guests weren't tried inside the liner or cap. This sort missed its lab check, of activation energies along wires' interfaces. Differences between liners or caps were off by 0.39 eV, or 128% of their measured size. Real liners and caps are often amorphous, and ours are crystals."}], "members": [{"member": "coherent interface of Rh(111) with Ru(0001)", "r²SCAN": -0.17, "PBEsol": -0.19, "RPBE": -0.16}, {"member": "coincidence interface of Rh(111) with Al-terminated α-Al2O3(0001)", "r²SCAN": -1.46, "PBEsol": -1.73, "RPBE": -1.53}, {"member": "coincidence interface of Rh(111) with N-terminated TiN(111)", "r²SCAN": -1.84, "PBEsol": -1.8, "RPBE": -1.83}, {"member": "coincidence interface of Rh(111) with N-terminated WC-type TaN(0001)", "r²SCAN": -1.69, "PBEsol": -1.42, "RPBE": -1.99}, {"member": "coincidence interface of Rh(111) with N-terminated wurtzite AlN(000-1)", "r²SCAN": -1.79, "PBEsol": -2.05, "RPBE": -1.76}, {"member": "coincidence interface of Rh(111) with O-terminated α-quartz SiO2(0001)", "note": "For P as an interstitial, or on a site beside an interstitial Rh atom, at the interface: the host can rebuild around it into a structure that is 0.25 eV lower in r²SCAN, at the relaxations' settings. That was set aside, so its forms here are only metastable, and a route through rebuilt ones might have a lower top. For P as an interstitial, or on a site beside an interstitial Rh atom, at the interface: its highest hop along [-101] moves 6 atoms at once, by 8.3 Å in all, in a cell only 9.7 Å wide, so its barrier may depend on that width.", "r²SCAN": -2.24, "PBEsol": -2.2, "RPBE": -1.89}, {"member": "coincidence interface of Rh(111) with Si-terminated 3C-SiC(111)", "r²SCAN": -0.85, "PBEsol": -1.07, "RPBE": -0.77}, {"member": "coincidence interface of Rh(111) with Ta-terminated WC-type TaN(0001)", "note": "For P in place of Rh, with one Rh vacancy, at the interface: the host can rebuild around it into a structure that is 0.48 eV lower in r²SCAN, at the relaxations' settings. That was set aside, so its forms here are only metastable, and a route through rebuilt ones might have a lower top.", "r²SCAN": -0.89, "PBEsol": -0.9, "RPBE": -0.87}, {"member": "coincidence interface of Rh(111) with Ti(0001)", "note": "For P in place of Rh, with one Rh vacancy, at the interface: in this narrow cell it can travel through its periodic image, by a closed row of displaced atoms or by leaving a part of itself behind, which is no lone defect's route. Such forms, and the hops whose proposed paths do so, were set aside. For P in place of Rh, with one Rh vacancy, at the interface: the host can rebuild around it into a structure that is 2.11 eV lower in r²SCAN, at the relaxations' settings. That was set aside, so its forms here are only metastable, and a route through rebuilt ones might have a lower top. For P as an interstitial, or on a site beside an interstitial Rh atom, at the interface: the host can rebuild around it into a structure that is 3.04 eV lower in r²SCAN, at the relaxations' settings. That was set aside, so its forms here are only metastable, and a route through rebuilt ones might have a lower top. For P as an interstitial, or on a site beside an interstitial Rh atom, at the interface: it probably lies lower just beyond the searched zone, so it may not stay at the interface.", "r²SCAN": -1.73, "PBEsol": -2.39, "RPBE": -1.67}, {"member": "coincidence interface of Rh(111) with Ti-terminated TiN(111)", "note": "For P in place of Rh, with one Rh vacancy, at the interface: in this narrow cell it can travel through its periodic image, by a closed row of displaced atoms or by leaving a part of itself behind, which is no lone defect's route. Such forms, and the hops whose proposed paths do so, were set aside. For P in place of Rh, with one Rh vacancy, at the interface: the host can rebuild around it into a structure that is 0.28 eV lower in r²SCAN, at the relaxations' settings. That was set aside, so its forms here are only metastable, and a route through rebuilt ones might have a lower top.", "r²SCAN": -0.04, "PBEsol": -0.12, "RPBE": -0.05}, {"member": "coincidence interface of Rh(111) with TiN(001)", "r²SCAN": -1.45, "PBEsol": -1.69, "RPBE": -1.41}, {"member": "coincidence interface of Rh(111) with bcc Ta(110)", "note": "For P in place of Rh, with one Rh vacancy, at the interface: in this narrow cell it can travel through its periodic image, by a closed row of displaced atoms or by leaving a part of itself behind, which is no lone defect's route. Such forms, and the hops whose proposed paths do so, were set aside. For P in place of Rh, with one Rh vacancy, at the interface: the host can rebuild around it into a structure that is 1.56 eV lower in r²SCAN, at the relaxations' settings. That was set aside, so its forms here are only metastable, and a route through rebuilt ones might have a lower top.", "r²SCAN": -0.72, "PBEsol": -0.91, "RPBE": -0.68}, {"member": "coincidence interface of Rh(111) with hcp Co(0001)"}, {"member": "coincidence interface of Rh(111) with two sheets of graphene", "note": "For P on a site, at the interface: in RPBE+D4, the program warns that its dispersion energy in the cell without the defect may not compare with other structures'. For P on a site, at the interface: in RPBE+D4, the program warns that its dispersion energy at its lowest form may not compare with other structures'. For P in place of Rh, with one Rh vacancy, at the interface: in RPBE+D4, the program warns that its dispersion energy in the cell without the defect may not compare with other structures'. For P in place of Rh, with one Rh vacancy, at the interface: in RPBE+D4, the program warns that its dispersion energy at its lowest form may not compare with other structures'. For P as an interstitial, or on a site beside an interstitial Rh atom, at the interface: in RPBE+D4, the program warns that its dispersion energy in the cell without the defect may not compare with other structures'. For P as an interstitial, or on a site beside an interstitial Rh atom, at the interface: in RPBE+D4, the program warns that its dispersion energy at its lowest form may not compare with other structures'. For P as an interstitial, or on a site beside an interstitial Rh atom, at the interface: in RPBE+D4, the point that the search took for its top along [-101] lies under its lowest form or another point of that route, so no barrier is given, nor any value that this route might decide. For P as an interstitial, or on a site beside an interstitial Rh atom, at the interface: in RPBE+D4, the program warns that its dispersion energy at its highest point along [-101] may not compare with other structures'.", "r²SCAN+rVV10": -2.65, "rev-vdW-DF2": -2.52}, {"member": "coincidence interface of Rh(111) with β-Si3N4(0001)", "r²SCAN": -1.89, "PBEsol": -2.18, "RPBE": -1.85}]}]}